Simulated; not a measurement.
{"material": "Pmmn Cu₃Al(100) on P-3m1 Ho₂O₂Se(0001)", "family": "metals on semiconductors and insulators", "design": {"substrate": "Ho2O2Se", "film": "Cu3Al", "fit": 1}, "method": "One abrupt interface between two stoichiometric slabs in vacuum, at 0 K, with the film strained to the substrate. Indices are on the axes of each space group's standard setting. Each crystal was relaxed beforehand in r²SCAN+rVV10 in VASP. The learned potential PET-MAD ranked its faces and endings, and with D3 chose the arrangement, and but for magnetic metals and some other magnets set the film's thinning and inner displacements and each slab's far face, which DFT holds as they are. r²SCAN+rVV10 in our DFT code (PAW, 480 eV, dipole correction) relaxed up to 6 Å on each side of the interface, and the same atoms of each slab alone, for up to three pairs of endings. The values are those of the pair with the highest work of separation less the cost of its two cuts, which is the potential's less what the bare slabs gain in DFT. Band edges are those of the unstrained bulk crystals in HSE06, plus any spin–orbit shift from r²SCAN in VASP, lined up by the atoms' potentials in each slab's middle, and followed to the interface along any field there.", "check_against_measurements": {"summary": "The barriers were compared with published measurements on 249 pairs, whatever face was measured and with a pair's two barriers related by its measured gap, and were 0.45 eV off for electrons and 0.53 for holes (root mean square), with the largest misses on wide gaps. Their differences between two substrates under one metal beat predicting none, though for electrons only narrowly without the gaps of over 5 eV, but those between two metals on one substrate didn't: they were 0.44 eV off against 0.38, though 70% of those measured at 0.2 eV or more had the right sign. The works were compared with those of 62 pairs, mostly from liquid drops on ceramics or glass and then raised by 28% (the median by which the solid metals' calculated surface energies exceed their liquids' measured surface tensions), and were 0.76 J/m² too high on average, most of all on nitrides, SiC and diamond, and their differences were worse than predicting none (1.04 against 0.54 J/m²). The dipole is unchecked. Where two metals' barriers were calculated to differ by 0.65 eV or more, the measured difference was typically a third of that, so a ranking of metals is the calculation's, and may not hold in real contacts. The 25 electron barriers that were calculated at 0.6 eV or less, with 1.5 eV or more for holes, were 0.5 eV too low on average. About a fifth of the library was added after this comparison: most of its magnets, ordered alloys and semimetals, every crystal of over 24 atoms, and those with Pr, Nd or a noble gas. Eleven electron barriers with those metals, seven of them Cr's, were then 0.77 eV off, or 0.43 without Cr on BN, which was 2.2 eV too low. Three more were stopped unfinished.", "properties": {"electron barrier": {"bar": "missed, with an error in a change of substrate of 0.63 eV, against a bar of 0.40 and 1.31 for predicting no change", "least_change_taken_as_resolved": "0.65 eV"}, "hole barrier": {"bar": "missed, with an error in a change of substrate of 0.80 eV, against a bar of 0.40 and 1.71 for predicting no change", "least_change_taken_as_resolved": "0.8 eV"}}, "failed": {"a barrier's change between two metals on one substrate": "an error of 0.44 eV, against a bar of 0.40 and 0.38 for predicting no change", "work of separation": "an error in a change of 1.04 J/m², against a bar of 0.45 and 0.54 for predicting no change"}}, "known_limit": "Against measurements of liquid metals on crystals with a gap, this method's works of separation did worse than predicting no change. They are those of ideal, clean faces, and can be many times the measured ones, above all on diamond, SiC and nitrides. Where our DFT code holds a lanthanide's 4f shell in the core, it uses pslibrary's PAW files with an added f projector. That projector was set by agreement with VASP, so a repeat in VASP isn't wholly independent.", "warnings": ["The 4f electrons of Ho are held in the core, as for a trivalent atom, by pslibrary's PAW files with an added f projector that was set by agreement with VASP.", "Nothing tests how far the two crystals would react in time, or whether this interface could be grown. Other faces, endings or oxygen contents can give very different values."], "substrate": {"formula": "Ho2O2Se", "space_group": "P-3m1", "lattice_lengths_A": [3.79, 3.79, 6.744], "face": "(0001)", "cells_in_the_ending": 1, "outer_planes_before_relaxing": "O, Ho at 0.6 Å, Se at 2.5 Å", "on_the_relaxed_bare_face": "each element's outermost atom lies at a depth of 0.0 Å for O, 0.6 Å for Ho and 2.5 Å for Se", "hse06_gap_eV": 2.96, "r2scan_rvv10_gap_without_spin_orbit_coupling_eV": 2.48, "spin_orbit_coupling_included": true, "bare_ionisation_energy_eV": 4.87, "bare_electron_affinity_eV": 1.91}, "film": {"formula": "Cu3Al", "space_group": "Pmmn", "lattice_lengths_A": [4.175, 5.096, 4.498], "face": "(100)", "cells_in_the_ending": 1, "outer_planes_before_relaxing": "Cu₃Al, Cu₃Al at 2.1 Å", "on_the_relaxed_bare_face": "each element's outermost atom lies at a depth of 0.0 Å for Al and 0.1 Å for Cu", "note": "The lattice lengths are the unstrained crystal's, and the bare levels the strained film's.", "bare_work_function_eV": 4.95}, "fit": "4 cells of Cu₃Al(100) on 7 of Ho₂O₂Se(0001), with [012] along [5-4-10], in 87.1 Å² and 201 atoms; the film is strained by −1.6% and −3.5% in the plane and +1.4% along its normal", "values": {"electron_barrier_eV": 1.79, "hole_barrier_eV": 1.17, "work_of_separation_J_per_m2": 1.05, "shortest_distance_across_A": 1.85, "interface_dipole_eV": 1.26}, "standard_errors": {}, "definitions": {"electron_barrier_eV": "The substrate's conduction edge less the Fermi level.", "hole_barrier_eV": "The Fermi level less the substrate's valence edge.", "work_of_separation_J_per_m2": "The energy to part the interface into two relaxed slabs, with the film still strained.", "shortest_distance_across_A": "The shortest distance between an atom of the substrate and one of the film.", "interface_dipole_eV": "How far joining raises the film's levels against the substrate's, from where a common vacuum level puts them."}, "search": ["the learned potential PET-MAD, with D3's dispersion, relaxed 32 placings, and has a work of separation of 1.24 J/m² for this one", "Ho₂O₂Se ends, before relaxing and in one cell of its face, in O, Ho at 0.6 Å, Se at 2.5 Å", "Cu₃Al ends, before relaxing and in one cell of its face, in Cu₃Al, Cu₃Al at 2.1 Å", "the potential has no spin, and was given Y in place of Ho"], "other_endings": [], "bonding": "shortest distance across 1.85 Å (Al–O, the film's atom first); contacts within 1.17 times their covalent radii and 0.7 Å of both atoms' shortest: Al–O 3.4 per nm² at 1.85–1.88 Å, Cu–O 1.1 per nm² at 2.29 Å, Cu–Ho 16.1 per nm² at 3.05–3.66 Å, Al–Ho 1.1 per nm² at 3.38 Å", "structure": {"cell_A": [[-1.895, 9.846, 0.0], [-7.579, -6.564, 0.0], [0.0, 0.0, 44.8]], "symbols": "O Ho Se Ho O O Ho Se Ho O O Ho Se Ho O O Ho Se Ho O O Ho Se Ho O O Ho Se Ho O O Ho Se Ho O O Ho Se Ho O O Ho Se Ho O O Ho Se Ho O O Ho Se Ho O O Ho Se Ho O O Ho Se Ho O O Ho Se Ho O O Ho Se Ho O O Ho Se Ho O O Ho Se Ho O O Ho Se Ho O O Ho Se Ho O O Ho Se Ho O O Ho Se Ho O Cu Cu Cu Al Cu Cu Cu Al Cu Cu Cu Al Cu Cu Cu Al Cu Cu Cu Al Cu Cu Cu Al Cu Cu Cu Al Cu Cu Cu Al Cu Cu Cu Al Cu Cu Cu Al Cu Cu Cu Al Cu Cu Cu Al Cu Cu Cu Al Cu Cu Cu Al Cu Cu Cu Al Cu Cu Cu Al Cu Cu Cu Al Cu Cu Cu Al Cu Cu Cu Al Cu Cu Cu Al Cu Cu Cu Al Cu Cu Cu Al Cu Cu Cu Al Cu Cu Cu Al", "substrate_atoms": 105, "positions_from_the_learned_potential_A": [[-5.68, -1.09, 6.57], [-3.79, -2.19, 7.14], [-5.69, -3.28, 9.14], [-5.69, -1.1, 11.14], [-3.79, -2.19, 11.72], [-5.68, -1.09, 13.42], [-3.79, -2.19, 13.98], [-5.68, -3.28, 15.94], [-5.68, -1.09, 17.91], [-3.79, -2.19, 18.47], [-5.68, -1.09, 20.16], [-3.79, -2.19, 20.72], [-5.71, -3.27, 22.78], [-5.67, -1.05, 24.8], [-3.76, -2.09, 25.17], [-7.58, 2.19, 6.57], [-5.69, 1.09, 7.14], [-7.58, 0.0, 9.14], [-7.58, 2.19, 11.14], [-5.68, 1.09, 11.72], [-7.58, 2.19, 13.42], [-5.68, 1.09, 13.98], [-7.58, -0.0, 15.94], [-7.58, 2.19, 17.91], [-5.68, 1.09, 18.47], [-7.58, 2.19, 20.16], [-5.69, 1.1, 20.72], [-7.61, -0.02, 22.79], [-7.6, 2.12, 24.77], [-5.71, 1.15, 25.2], [-3.79, 2.19, 6.57], [-1.9, 1.09, 7.14], [-3.79, 0.0, 9.14], [-3.79, 2.19, 11.14], [-1.89, 1.09, 11.72], [-3.79, 2.19, 13.42], [-1.89, 1.09, 13.98], [-3.79, -0.0, 15.94], [-3.79, 2.19, 17.91], [-1.89, 1.09, 18.47], [-3.79, 2.19, 20.16], [-1.9, 1.1, 20.72], [-3.85, 0.02, 22.69], [-3.81, 2.21, 24.67], [-1.88, 1.1, 25.17], [-5.68, 5.47, 6.57], [-3.79, 4.37, 7.14], [-5.69, 3.28, 9.14], [-5.69, 5.47, 11.14], [-3.79, 4.38, 11.72], [-5.68, 5.47, 13.42], [-3.79, 4.38, 13.98], [-5.68, 3.28, 15.94], [-5.68, 5.47, 17.91], [-3.79, 4.38, 18.47], [-5.68, 5.47, 20.16], [-3.79, 4.37, 20.73], [-5.72, 3.28, 22.7], [-5.59, 5.56, 24.63], [-3.81, 4.35, 25.09], [-7.58, -4.38, 6.57], [-7.58, 4.37, 7.14], [-0.0, 0.0, 9.14], [-7.58, -4.38, 11.14], [-7.58, 4.38, 11.72], [-7.58, -4.38, 13.42], [-7.58, 4.38, 13.98], [0.0, 0.0, 15.94], [-7.58, -4.38, 17.91], [-7.58, 4.38, 18.47], [-7.58, -4.38, 20.16], [-7.57, 4.38, 20.73], [-9.41, 3.29, 22.76], [-7.54, -4.47, 24.81], [-7.33, 4.32, 25.35], [-1.89, 5.47, 6.57], [-7.58, -2.19, 7.14], [-1.9, 3.28, 9.14], [-1.9, 5.47, 11.14], [-7.58, -2.19, 11.72], [-1.89, 5.47, 13.42], [-7.58, -2.19, 13.98], [-1.89, 3.28, 15.94], [-1.89, 5.47, 17.91], [-7.58, -2.19, 18.47], [-1.89, 5.47, 20.16], [-7.58, -2.19, 20.73], [-1.84, 3.25, 22.73], [-1.95, 5.39, 24.7], [-7.58, -2.26, 25.3], [-1.89, -1.09, 6.57], [-1.9, 7.66, 7.14], [-3.79, 6.57, 9.14], [-1.9, -1.1, 11.14], [-1.89, 7.66, 11.72], [-1.89, -1.09, 13.42], [-1.89, 7.66, 13.98], [-3.79, 6.56, 15.94], [-1.89, -1.09, 17.91], [-1.89, 7.66, 18.47], [-1.89, -1.09, 20.16], [-1.89, 7.66, 20.72], [-3.76, 6.58, 22.67], [-1.96, -1.01, 24.54], [-2.14, 7.57, 25.33], [-4.78, 2.05, 38.12], [-3.35, 6.15, 38.13], [-5.25, 4.51, 38.13], [-2.88, 3.69, 38.23], [-4.78, 5.87, 36.01], [-2.41, 5.04, 36.02], [-4.29, 3.41, 36.02], [-6.67, 4.22, 36.02], [-4.78, 2.05, 33.92], [-3.35, 6.14, 33.92], [-5.25, 4.5, 33.92], [-2.89, 3.69, 33.92], [-4.78, 5.87, 31.81], [-2.41, 5.06, 31.82], [-4.3, 3.41, 31.81], [-6.66, 4.22, 31.81], [-4.78, 2.04, 29.7], [-3.36, 6.16, 29.71], [-5.25, 4.5, 29.68], [-2.91, 3.69, 29.72], [-4.77, 5.86, 27.65], [-2.36, 5.09, 27.69], [-4.31, 3.44, 27.53], [-6.8, 4.24, 27.18], [-1.93, -1.23, 38.12], [-8.09, -3.69, 38.13], [-2.41, 1.23, 38.13], [-7.62, -6.16, 38.23], [-1.94, 2.59, 36.01], [-7.15, -4.8, 36.02], [-1.45, 0.13, 36.02], [-3.82, 0.94, 36.02], [-1.94, -1.24, 33.92], [-8.09, -3.7, 33.92], [-2.41, 1.22, 33.92], [-7.62, -6.16, 33.92], [-1.94, 2.59, 31.83], [-7.15, -4.8, 31.83], [-1.46, 0.12, 31.8], [-3.82, 0.95, 31.82], [-1.95, -1.24, 29.42], [-8.1, -3.67, 29.76], [-2.38, 1.22, 29.73], [-7.64, -6.17, 29.74], [-1.95, 2.64, 27.64], [-7.19, -4.72, 27.75], [-1.42, 0.18, 27.36], [-3.79, 0.89, 27.71], [-5.72, -4.51, 38.12], [-4.3, -0.41, 38.13], [-6.2, -2.05, 38.13], [-3.83, -2.87, 38.23], [-5.72, -0.69, 36.01], [-3.36, -1.52, 36.02], [-5.24, -3.15, 36.02], [-7.61, -2.34, 36.02], [-5.73, -4.52, 33.92], [-4.3, -0.42, 33.92], [-6.2, -2.06, 33.92], [-3.83, -2.87, 33.92], [-5.72, -0.7, 31.83], [-3.34, -1.52, 31.8], [-5.24, -3.16, 31.82], [-7.61, -2.34, 31.85], [-5.71, -4.55, 29.72], [-4.28, -0.43, 29.77], [-6.22, -2.09, 29.75], [-3.83, -2.85, 29.68], [-5.69, -0.76, 27.76], [-3.34, -1.57, 27.24], [-5.27, -3.18, 27.64], [-7.61, -2.3, 27.17], [-8.57, -1.23, 38.12], [-7.14, 2.87, 38.13], [-9.04, 1.23, 38.13], [-6.67, 0.41, 38.23], [-8.57, 2.59, 36.01], [-6.2, 1.76, 36.02], [-8.08, 0.13, 36.02], [-2.88, 7.5, 36.02], [-8.57, -1.24, 33.92], [-7.14, 2.86, 33.92], [-9.04, 1.22, 33.92], [-6.68, 0.41, 33.92], [-8.56, 2.58, 31.81], [-6.2, 1.77, 31.82], [-8.09, 0.14, 31.82], [-2.89, 7.52, 31.78], [-8.55, -1.24, 29.75], [-7.11, 2.87, 29.67], [-9.06, 1.21, 29.7], [-6.66, 0.43, 29.74], [-8.56, 2.61, 27.72], [-6.15, 1.74, 27.43], [-8.02, 0.12, 27.66], [-2.72, 7.51, 27.15]], "relaxed_positions_A": [[-5.68, -1.09, 6.57], [-3.79, -2.19, 7.14], [-5.69, -3.28, 9.14], [-5.69, -1.1, 11.14], [-3.79, -2.19, 11.72], [-5.68, -1.09, 13.42], [-3.79, -2.19, 13.98], [-5.68, -3.28, 15.94], [-5.68, -1.09, 17.91], [-3.79, -2.19, 18.47], [-5.68, -1.09, 20.16], [-3.79, -2.19, 20.72], [-5.7, -3.28, 22.72], [-5.66, -1.05, 24.72], [-3.76, -2.08, 25.11], [-7.58, 2.19, 6.57], [-5.69, 1.09, 7.14], [-7.58, 0.0, 9.14], [-7.58, 2.19, 11.14], [-5.68, 1.09, 11.72], [-7.58, 2.19, 13.42], [-5.68, 1.09, 13.98], [-7.58, 0.0, 15.94], [-7.58, 2.19, 17.91], [-5.68, 1.09, 18.47], [-7.58, 2.19, 20.16], [-5.69, 1.1, 20.72], [-7.6, -0.01, 22.73], [-7.56, 2.11, 24.72], [-5.68, 1.13, 25.07], [-3.79, 2.19, 6.57], [-1.9, 1.09, 7.14], [-3.79, 0.0, 9.14], [-3.79, 2.19, 11.14], [-1.89, 1.09, 11.72], [-3.79, 2.19, 13.42], [-1.89, 1.09, 13.98], [-3.79, 0.0, 15.94], [-3.79, 2.19, 17.91], [-1.89, 1.09, 18.47], [-3.79, 2.19, 20.16], [-1.9, 1.1, 20.72], [-3.83, 0.02, 22.63], [-3.8, 2.23, 24.6], [-1.89, 1.15, 25.05], [-5.68, 5.47, 6.57], [-3.79, 4.37, 7.14], [-5.69, 3.28, 9.14], [-5.69, 5.47, 11.14], [-3.79, 4.38, 11.72], [-5.68, 5.47, 13.42], [-3.79, 4.38, 13.98], [-5.68, 3.28, 15.94], [-5.68, 5.47, 17.91], [-3.79, 4.38, 18.47], [-5.68, 5.47, 20.16], [-3.79, 4.37, 20.72], [-5.71, 3.29, 22.65], [-5.58, 5.57, 24.59], [-3.8, 4.38, 25.03], [-7.58, -4.38, 6.57], [-7.58, 4.37, 7.14], [-0.0, 0.0, 9.14], [-7.58, -4.38, 11.14], [-7.58, 4.38, 11.72], [-7.58, -4.38, 13.42], [-7.58, 4.38, 13.98], [0.0, 0.0, 15.94], [-7.58, -4.38, 17.91], [-7.58, 4.38, 18.47], [-7.58, -4.38, 20.16], [-7.57, 4.38, 20.72], [-9.41, 3.27, 22.72], [-7.55, -4.47, 24.73], [-7.32, 4.3, 25.28], [-1.89, 5.47, 6.57], [-7.58, -2.19, 7.14], [-1.9, 3.28, 9.14], [-1.9, 5.47, 11.14], [-7.58, -2.19, 11.72], [-1.89, 5.47, 13.42], [-7.58, -2.19, 13.98], [-1.89, 3.28, 15.94], [-1.89, 5.47, 17.91], [-7.58, -2.19, 18.47], [-1.89, 5.47, 20.16], [-7.58, -2.19, 20.73], [-1.85, 3.27, 22.67], [-1.95, 5.41, 24.65], [-7.59, -2.27, 25.24], [-1.89, -1.09, 6.57], [-1.9, 7.66, 7.14], [-3.79, 6.57, 9.14], [-1.9, -1.1, 11.14], [-1.89, 7.66, 11.72], [-1.89, -1.09, 13.42], [-1.89, 7.66, 13.98], [-3.79, 6.56, 15.94], [-1.89, -1.09, 17.91], [-1.89, 7.66, 18.47], [-1.89, -1.09, 20.16], [-1.89, 7.66, 20.72], [-3.76, 6.59, 22.63], [-1.96, -0.98, 24.53], [-2.15, 7.58, 25.3], [-4.8, 2.01, 38.19], [-3.37, 6.12, 38.2], [-5.27, 4.47, 38.2], [-2.9, 3.65, 38.3], [-4.8, 5.84, 36.08], [-2.43, 5.01, 36.09], [-4.31, 3.38, 36.08], [-6.69, 4.19, 36.09], [-4.8, 2.01, 33.99], [-3.37, 6.11, 33.99], [-5.27, 4.47, 33.98], [-2.91, 3.65, 33.98], [-4.79, 5.84, 31.84], [-2.44, 5.03, 31.86], [-4.32, 3.39, 31.86], [-6.68, 4.21, 31.87], [-4.81, 2.01, 29.75], [-3.38, 6.12, 29.72], [-5.28, 4.46, 29.71], [-2.93, 3.66, 29.76], [-4.78, 5.83, 27.67], [-2.35, 5.07, 27.71], [-4.32, 3.41, 27.58], [-6.84, 4.25, 27.09], [-1.96, -1.27, 38.19], [-8.11, -3.73, 38.2], [-2.43, 1.19, 38.2], [-7.64, -6.19, 38.3], [-1.96, 2.55, 36.08], [-7.17, -4.84, 36.09], [-1.47, 0.1, 36.08], [-3.85, 0.9, 36.09], [-1.96, -1.27, 33.99], [-8.11, -3.74, 33.99], [-2.43, 1.18, 33.98], [-7.64, -6.19, 33.98], [-1.95, 2.56, 31.87], [-7.17, -4.83, 31.87], [-1.49, 0.1, 31.85], [-3.85, 0.93, 31.86], [-1.97, -1.28, 29.55], [-8.12, -3.7, 29.8], [-2.4, 1.18, 29.76], [-7.65, -6.2, 29.78], [-1.93, 2.62, 27.68], [-7.2, -4.74, 27.76], [-1.42, 0.12, 27.53], [-3.8, 0.9, 27.7], [-5.74, -4.55, 38.19], [-4.32, -0.45, 38.2], [-6.22, -2.09, 38.2], [-3.85, -2.91, 38.3], [-5.75, -0.73, 36.08], [-3.38, -1.56, 36.09], [-5.26, -3.19, 36.08], [-7.63, -2.38, 36.09], [-5.75, -4.56, 33.99], [-4.32, -0.46, 33.99], [-6.22, -2.1, 33.98], [-3.85, -2.91, 33.98], [-5.74, -0.73, 31.86], [-3.37, -1.54, 31.85], [-5.26, -3.18, 31.86], [-7.64, -2.36, 31.9], [-5.74, -4.57, 29.76], [-4.3, -0.46, 29.77], [-6.25, -2.12, 29.75], [-3.86, -2.89, 29.73], [-5.7, -0.75, 27.76], [-3.32, -1.58, 27.3], [-5.26, -3.18, 27.67], [-7.6, -2.31, 27.09], [-8.59, -1.27, 38.19], [-7.16, 2.83, 38.2], [-9.06, 1.19, 38.2], [-6.69, 0.37, 38.3], [-8.59, 2.55, 36.08], [-6.22, 1.72, 36.09], [-8.1, 0.1, 36.08], [-2.9, 7.47, 36.09], [-8.59, -1.27, 33.99], [-7.16, 2.83, 33.99], [-9.06, 1.18, 33.98], [-6.7, 0.37, 33.98], [-8.58, 2.55, 31.85], [-6.22, 1.74, 31.87], [-8.12, 0.11, 31.87], [-2.91, 7.5, 31.82], [-8.57, -1.27, 29.81], [-7.14, 2.85, 29.75], [-9.08, 1.16, 29.71], [-6.69, 0.39, 29.79], [-8.53, 2.6, 27.76], [-6.19, 1.76, 27.53], [-8.02, 0.08, 27.7], [-2.69, 7.5, 27.1]], "largest_force_eV_per_A": 0.067}, "run_times": ["structure search with the learned potential PET-MAD and D3 (201 atoms): 257 s on 16 vCPUs (AMD EPYC).", "r²SCAN+rVV10 potentials and edges of a bulk crystal in our DFT code (5 atoms): 5 s on 16 vCPUs (AMD EPYC).", "HSE06 band edges of a bulk crystal in our DFT code (5 atoms): 34 s on 16 vCPUs (AMD EPYC).", "r²SCAN+rVV10 relaxation of a slab in our DFT code, 3 runs (96 to 201 atoms): 116 to 1,390 s each on 16 vCPUs (AMD EPYC, Intel Xeon).", "r²SCAN+rVV10 single point of a slab in our DFT code (201 atoms): 661 s on 60 vCPUs (Intel Xeon).", "r²SCAN+rVV10 single point of a slab in our DFT code, 2 runs (96 to 105 atoms): 119 to 191 s each on 16 vCPUs (Intel Xeon)."]}